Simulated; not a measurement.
{"series": "Competing phases: perovskite NaMO₃, stress-free", "what_changes": "M", "about": "These values are gathered from the members' own records, and the series may have further members that aren't given here. A pair of members is compared in the methods that have both. The methods disagree on it if two put it in opposite orders, each by more than any stated margin, and it's otherwise too close to tell if one is within that margin. Signs are counted likewise. A percentage is null where the mean size is within the margin. Agreement between methods doesn't show that they're right.", "quantities": [{"quantity": "the ilmenite-type phase's energy over the perovskite one's, in meV per formula unit", "methods_and_checks": ["DFT in VASP at 0 K, in small ordered cells, from structures that the learned potential PET-MAD proposed. Each functional has its own relaxations, but for HSE06, which is on the r²SCAN+rVV10 structures. For such cells it has no check against measurements."], "members": [{"member": "Nb", "r²SCAN+rVV10": 44.8, "PBEsol": -4.2, "LDA": 69.6, "HSE06": -50.2}, {"member": "Ta", "r²SCAN+rVV10": 198.4, "PBEsol": 118.5, "LDA": 204.7, "HSE06": 65.1}], "agreement": {"margin": 1.5, "all methods": {"on_each_member's_sign": {"agree": 1, "disagree": 1}, "on_each_pair's_order": {"agree": 1, "disagree": 0}}, "PBEsol against r²SCAN+rVV10": {"on_each_member's_sign": {"agree": 1, "disagree": 1}, "on_each_pair's_order": {"agree": 1, "disagree": 0}, "mean_difference": -64.5, "mean_absolute_difference_as_percent_of_the_mean_size": 53.0, "mean_absolute_difference_in_changes_between_members_as_percent_of_their_mean_size": 20.1}, "LDA against r²SCAN+rVV10": {"on_each_member's_sign": {"agree": 2, "disagree": 0}, "on_each_pair's_order": {"agree": 1, "disagree": 0}, "mean_difference": 15.5, "mean_absolute_difference_as_percent_of_the_mean_size": 12.8, "mean_absolute_difference_in_changes_between_members_as_percent_of_their_mean_size": 12.0}, "HSE06 against r²SCAN+rVV10": {"on_each_member's_sign": {"agree": 1, "disagree": 1}, "on_each_pair's_order": {"agree": 1, "disagree": 0}, "mean_difference": -114.0, "mean_absolute_difference_as_percent_of_the_mean_size": 93.9, "mean_absolute_difference_in_changes_between_members_as_percent_of_their_mean_size": 24.9}}}, {"quantity": "the 4H hexagonal phase's energy over the perovskite one's, in meV per formula unit", "methods_and_checks": ["DFT in VASP at 0 K, in small ordered cells, from structures that the learned potential PET-MAD proposed. Each functional has its own relaxations, but for HSE06, which is on the r²SCAN+rVV10 structures. For such cells it has no check against measurements."], "members": [{"member": "Nb", "note": "The functionals end in different forms of the 4H hexagonal cell, whose framework's bonds number 22 in r²SCAN+rVV10, 24 in PBEsol and 24 in the LDA.", "r²SCAN+rVV10": 597.7, "PBEsol": 492.6, "LDA": 592.2, "HSE06": 467.0}, {"member": "Ta", "r²SCAN+rVV10": 740.1, "PBEsol": 609.3, "LDA": 710.9, "HSE06": 586.9}], "agreement": {"margin": 1.5, "all methods": {"on_each_member's_sign": {"agree": 2, "disagree": 0}, "on_each_pair's_order": {"agree": 1, "disagree": 0}}, "PBEsol against r²SCAN+rVV10": {"on_each_member's_sign": {"agree": 2, "disagree": 0}, "on_each_pair's_order": {"agree": 1, "disagree": 0}, "mean_difference": -118.0, "mean_absolute_difference_as_percent_of_the_mean_size": 17.6, "mean_absolute_difference_in_changes_between_members_as_percent_of_their_mean_size": 18.0}, "LDA against r²SCAN+rVV10": {"on_each_member's_sign": {"agree": 2, "disagree": 0}, "on_each_pair's_order": {"agree": 1, "disagree": 0}, "mean_difference": -17.4, "mean_absolute_difference_as_percent_of_the_mean_size": 2.6, "mean_absolute_difference_in_changes_between_members_as_percent_of_their_mean_size": 16.6}, "HSE06 against r²SCAN+rVV10": {"on_each_member's_sign": {"agree": 2, "disagree": 0}, "on_each_pair's_order": {"agree": 1, "disagree": 0}, "mean_difference": -142.0, "mean_absolute_difference_as_percent_of_the_mean_size": 21.2, "mean_absolute_difference_in_changes_between_members_as_percent_of_their_mean_size": 15.8}}}, {"quantity": "the defect-pyrochlore phase's energy over the perovskite one's, in meV per formula unit", "methods_and_checks": ["DFT in VASP at 0 K, in small ordered cells, from structures that the learned potential PET-MAD proposed. Each functional has its own relaxations, but for HSE06, which is on the r²SCAN+rVV10 structures. For such cells it has no check against measurements."], "members": [{"member": "Nb", "note": "From some starts the learned potential relaxed the defect-pyrochlore cell into another structure, which it put about 127 meV per formula unit lower, so that cell is probably only metastable.", "r²SCAN+rVV10": 684.4, "PBEsol": 531.4, "LDA": 641.9, "HSE06": 478.2}, {"member": "Ta", "r²SCAN+rVV10": 644.6, "PBEsol": 488.7, "LDA": 621.1, "HSE06": 414.5}], "agreement": {"margin": 1.5, "all methods": {"on_each_member's_sign": {"agree": 2, "disagree": 0}, "on_each_pair's_order": {"agree": 1, "disagree": 0}}, "PBEsol against r²SCAN+rVV10": {"on_each_member's_sign": {"agree": 2, "disagree": 0}, "on_each_pair's_order": {"agree": 1, "disagree": 0}, "mean_difference": -154.0, "mean_absolute_difference_as_percent_of_the_mean_size": 23.2, "mean_absolute_difference_in_changes_between_members_as_percent_of_their_mean_size": 7.3}, "LDA against r²SCAN+rVV10": {"on_each_member's_sign": {"agree": 2, "disagree": 0}, "on_each_pair's_order": {"agree": 1, "disagree": 0}, "mean_difference": -33.0, "mean_absolute_difference_as_percent_of_the_mean_size": 5.0, "mean_absolute_difference_in_changes_between_members_as_percent_of_their_mean_size": 47.7}, "HSE06 against r²SCAN+rVV10": {"on_each_member's_sign": {"agree": 2, "disagree": 0}, "on_each_pair's_order": {"agree": 1, "disagree": 0}, "mean_difference": -218.0, "mean_absolute_difference_as_percent_of_the_mean_size": 32.8, "mean_absolute_difference_in_changes_between_members_as_percent_of_their_mean_size": 60.1}}}]}